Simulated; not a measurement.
{"series": "The ideal strength of fluorite-type crystals in shear on (1 1 0) along [0 0 1]", "what_changes": "the crystal", "about": "These values are gathered from the members' own records, and the series may have further members that aren't given here. A pair of members is compared in the methods that have both. The methods disagree on it if two put it in opposite orders, each by more than any stated margin, and it's otherwise too close to tell if one is within that margin. Signs are counted likewise. A percentage is null where the mean size is within the margin. Agreement between methods doesn't show that they're right.", "quantities": [{"quantity": "the peak stress, in GPa", "methods_and_checks": ["The ideal strength is the first peak of the true stress against the engineering strain, along a path that keeps the cell's periodicity and the symmetry that the load leaves. It is an upper bound for a crystal with no defects, and real ones usually fail far below it. Each functional followed its own path in VASP 6.6.1 (a patched build). On the cases calculated so far, the main method missed its check against published measurements, most of them taken from abstracts or at second hand: a crystal's lowest limit in shear differed from the stress at an indenter's first pop-in by 38% (1.9 GPa) at the median of 22 crystals, and was the higher in 12, and the order was right in 83% of the pairs whose measurements differ by over 30%."], "members": [{"member": "fluorite-type CoSi2", "note": "In r²SCAN the path becomes unstable at about 11.2% strain and 8.67 GPa, which is 36% of its highest stress, by a soft phonon at q = (0.5, 0.5, -0.5). Beyond that the crystal would leave this path. It may fail there, or turn into a less symmetric form that carries more, which wasn't followed. In r²SCAN the structure changes abruptly, or the stress dips, just past 14.0% strain and 9.45 GPa, so its highest stress may be another form's.", "r2SCAN": 24.4, "PBEsol": 20.1, "RPBE": 18.5}, {"member": "fluorite-type PtAl2", "note": "In r²SCAN the path becomes unstable at about 10.0% strain and 4.28 GPa, which is 59% of its highest stress, by a soft phonon at q = (0.5, 0.5, -0.5). Beyond that the crystal would leave this path. It may fail there, or turn into a less symmetric form that carries more, which wasn't followed.", "r2SCAN": 7.27, "PBEsol": 5.67, "RPBE": 5.73}], "agreement": {"margin": 0.2, "all methods": {"on_each_member's_sign": {"agree": 2, "disagree": 0}, "on_each_pair's_order": {"agree": 1, "disagree": 0}}, "PBEsol against r2SCAN": {"on_each_member's_sign": {"agree": 2, "disagree": 0}, "on_each_pair's_order": {"agree": 1, "disagree": 0}, "mean_difference": -2.95, "mean_absolute_difference_as_percent_of_the_mean_size": 18.6, "mean_absolute_difference_in_changes_between_members_as_percent_of_their_mean_size": 15.8}, "RPBE against r2SCAN": {"on_each_member's_sign": {"agree": 2, "disagree": 0}, "on_each_pair's_order": {"agree": 1, "disagree": 0}, "mean_difference": -3.72, "mean_absolute_difference_as_percent_of_the_mean_size": 23.5, "mean_absolute_difference_in_changes_between_members_as_percent_of_their_mean_size": 25.5}}}, {"quantity": "the strain at the peak, in per cent", "methods_and_checks": ["The ideal strength is the first peak of the true stress against the engineering strain, along a path that keeps the cell's periodicity and the symmetry that the load leaves. It is an upper bound for a crystal with no defects, and real ones usually fail far below it. Each functional followed its own path in VASP 6.6.1 (a patched build). On the cases calculated so far, the main method missed its check against published measurements, most of them taken from abstracts or at second hand: a crystal's lowest limit in shear differed from the stress at an indenter's first pop-in by 38% (1.9 GPa) at the median of 22 crystals, and was the higher in 12, and the order was right in 83% of the pairs whose measurements differ by over 30%."], "members": [{"member": "fluorite-type CoSi2", "note": "In r²SCAN the path becomes unstable at about 11.2% strain and 8.67 GPa, which is 36% of its highest stress, by a soft phonon at q = (0.5, 0.5, -0.5). Beyond that the crystal would leave this path. It may fail there, or turn into a less symmetric form that carries more, which wasn't followed. In r²SCAN the structure changes abruptly, or the stress dips, just past 14.0% strain and 9.45 GPa, so its highest stress may be another form's.", "r2SCAN": 35.0, "PBEsol": 33.2, "RPBE": 33.6}, {"member": "fluorite-type PtAl2", "note": "In r²SCAN the path becomes unstable at about 10.0% strain and 4.28 GPa, which is 59% of its highest stress, by a soft phonon at q = (0.5, 0.5, -0.5). Beyond that the crystal would leave this path. It may fail there, or turn into a less symmetric form that carries more, which wasn't followed.", "r2SCAN": 35.0, "PBEsol": 30.2, "RPBE": 31.5}], "agreement": {"margin": 2.0, "all methods": {"on_each_member's_sign": {"agree": 2, "disagree": 0}, "on_each_pair's_order": {"agree": 0, "disagree": 0, "too_close_to_tell": 1}}, "PBEsol against r2SCAN": {"on_each_member's_sign": {"agree": 2, "disagree": 0}, "on_each_pair's_order": {"agree": 0, "disagree": 0, "too_close_to_tell": 1}, "mean_difference": -3.3, "mean_absolute_difference_as_percent_of_the_mean_size": 9.4, "mean_absolute_difference_in_changes_between_members_as_percent_of_their_mean_size": null}, "RPBE against r2SCAN": {"on_each_member's_sign": {"agree": 2, "disagree": 0}, "on_each_pair's_order": {"agree": 0, "disagree": 0, "too_close_to_tell": 1}, "mean_difference": -2.45, "mean_absolute_difference_as_percent_of_the_mean_size": 7.0, "mean_absolute_difference_in_changes_between_members_as_percent_of_their_mean_size": null}}}]}